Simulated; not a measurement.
{"formula": "BaZnSi3O8", "space_group": "P-1", "property": "elastic stiffness", "method": {"name": "r²SCAN, from the stresses under strains of about 1% with the atoms relaxed, at 0 K", "program": "dft", "known_error": "In our tests of r²SCAN on semiconductors and insulators without moments, the bulk modulus was typically 6% from the measured one (167 crystals), and the shear modulus 4%, mostly too high (57)."}, "notes": ["The constants are the independent ones, in Voigt's notation, with x along a and y in the plane of a and b.", "The first three moduli are a polycrystal's, as Hill's means of Reuss's and Voigt's bounds, and they give the sound speeds and the Debye temperature. The hydrostatic bulk modulus is a single crystal's, in the limit of zero pressure. The minimum conductivity is Cahill's estimate of what vibrations alone would carry in the same solid fully disordered, at high temperature, and isn't the crystal's.", "An elastically stable crystal can still have unstable vibrations.", "The remaining notes are on the crystal's structure and ground state.", "The gap in r²SCAN is typically 20 to 30% too narrow, by our tests."], "structure": {"cell": {"a": 7.306, "b": 7.583, "c": 8.189, "alpha": 113.33, "beta": 103.96, "gamma": 102.53}, "sites": [["Ba", "2i", 0.1301, 0.2878, 0.2592], ["Zn", "2i", 0.2136, 0.8201, 0.2044], ["Si", "2i", 0.2491, 0.1846, 0.8364], ["Si", "2i", 0.3314, 0.5842, 0.8291], ["Si", "2i", 0.366, 0.8063, 0.5907], ["O", "2i", 0.0424, 0.1288, 0.8703], ["O", "2i", 0.1993, 0.6743, 0.9442], ["O", "2i", 0.2553, 0.6948, 0.3632], ["O", "2i", 0.2701, 0.3357, 0.7408], ["O", "2i", 0.2688, 0.9724, 0.6996], ["O", "2i", 0.29, 0.6122, 0.6365], ["O", "2i", 0.3942, 0.1037, 0.3266], ["O", "2i", 0.4261, 0.3061, 0.0499]], "relaxed_in": "r²SCAN", "starting_structure": "a guess, made by putting other elements into another crystal's structure, and relaxing or resizing it with learned potentials"}, "values": {"bulk_modulus_GPa": 82.4, "shear_modulus_GPa": 32.3, "young_modulus_GPa": 85.7, "poisson_ratio": 0.33, "elastically_stable": true, "elastic_constants_GPa": {"C11": 136, "C12": 43.4, "C13": 51.6, "C22": 190, "C23": 73.9, "C33": 114, "C44": 39.7, "C55": 21.8, "C66": 25.9, "C14": 0.4, "C15": 11.5, "C16": -14.3, "C24": -9.1, "C25": 3.9, "C26": -7.6, "C34": -8.8, "C35": -0.9, "C36": -3.2, "C45": 0.7, "C46": 5.0, "C56": -0.4}, "density_g_per_cm3": 3.64, "hydrostatic_bulk_modulus_GPa": 78.5, "bulk_modulus_bounds_GPa": [78.5, 86.4], "shear_modulus_bounds_GPa": [29.1, 35.5], "universal_anisotropy_index": 1.2, "bulk_over_shear_modulus": 2.55, "young_moduli_along_x_y_z_GPa": [98.5, 140, 72.4], "linear_compressibilities_along_x_y_z_per_TPa": [5.38, 2.37, 5.0], "longitudinal_sound_speed_km_per_s": 5.87, "transverse_sound_speed_km_per_s": 2.98, "mean_sound_speed_km_per_s": 3.34, "debye_temperature_K": 407, "minimum_lattice_thermal_conductivity_W_per_m_K": 1.1}, "ground_state": {"method": "r²SCAN", "program": "dft", "energy_above_hull_meV_per_atom": 0, "magnetic_order": "none"}, "run_times": {"this_property": ["r²SCAN relaxation in a fixed cell for the elastic constants, 13 runs (26 atoms, 60 k-points): from 19 s (6 steps) to 36 s (7 steps) on 16 vCPUs (AMD EPYC), summing to 5.9 min."]}}